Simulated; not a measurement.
{"series": "Diffusion of Zr in place of Si, with one Si vacancy, along grain boundaries of MoSi2 (C11b)", "what_changes": "the boundary", "about": "These values are gathered from the members' own records, and the series may have further members that aren't given here. A pair of members is compared in the methods that have both. The methods disagree on it if two put it in opposite orders, each by more than any stated margin, and it's otherwise too close to tell if one is within that margin. Signs are counted likewise. A percentage is null where the mean size is within the margin. Agreement between methods doesn't show that they're right.", "quantities": [{"quantity": "migration barrier in the easiest direction, in eV", "methods_and_checks": ["r²SCAN forms and saddles in the DFT code, from a learned potential's search, with the other methods as single points on those structures, scaled to their own lattices. They're at 0 K, with one defect in a small periodic cell. Each migration barrier counts from the lowest state in its own cell, so a boundary that binds the mover can have a higher one than the crystal and still carry more. A migration barrier leaves out the cost of forming the defect. Antisites weren't sought beside a guest, while one of the host's own defects stands for any small group that was found with that atom less or more. Too few measurements could be compared to pass or fail our migration barriers in conducting compounds. The mean error of r²SCAN was 1.56 eV for 3 loosely measured activation energies of guests in films of TiN (205% of their size, with all of ours too high). Such measurements disagree widely, and a film may have open gaps between its grains."], "members": [{"member": "(211) twin boundary", "r²SCAN": 3.76, "PBEsol": 3.64, "RPBE": 3.5}, {"member": "(112)[1-10] symmetric tilt boundary", "r²SCAN": 2.78, "PBEsol": 2.89, "RPBE": 2.61}, {"member": "(114)[1-10] symmetric tilt boundary", "note": "For Zr in place of Si, with one Si vacancy, at the boundary: its highest hop along [1-10] moves 5 atoms at once, by 10.8 Å in all, in a cell only 9.1 Å wide, so its barrier may depend on that width.", "r²SCAN": 3.82, "PBEsol": 3.69, "RPBE": 3.45}], "agreement": {"margin": 0.05, "all methods": {"on_each_member's_sign": {"agree": 3, "disagree": 0}, "on_each_pair's_order": {"agree": 2, "disagree": 0, "too_close_to_tell": 1}}, "PBEsol against r²SCAN": {"on_each_member's_sign": {"agree": 3, "disagree": 0}, "on_each_pair's_order": {"agree": 2, "disagree": 0, "too_close_to_tell": 1}, "mean_difference": -0.0467, "mean_absolute_difference_as_percent_of_the_mean_size": 3.5, "mean_absolute_difference_in_changes_between_members_as_percent_of_their_mean_size": 23.1}, "RPBE against r²SCAN": {"on_each_member's_sign": {"agree": 3, "disagree": 0}, "on_each_pair's_order": {"agree": 2, "disagree": 0, "too_close_to_tell": 1}, "mean_difference": -0.267, "mean_absolute_difference_as_percent_of_the_mean_size": 7.7, "mean_absolute_difference_in_changes_between_members_as_percent_of_their_mean_size": 19.2}}}, {"quantity": "segregation energy of the lowest state, in eV (negative where it's bound)", "methods_and_checks": [{"for": ["(211) twin boundary", "(114)[1-10] symmetric tilt boundary"], "about": "r²SCAN forms and saddles in the DFT code, from a learned potential's search, with the other methods as single points on those structures, scaled to their own lattices. They're at 0 K, with one defect in a small periodic cell. Each migration barrier counts from the lowest state in its own cell, so a boundary that binds the mover can have a higher one than the crystal and still carry more. A migration barrier leaves out the cost of forming the defect. Antisites weren't sought beside a guest, while one of the host's own defects stands for any small group that was found with that atom less or more. Too few measurements could be compared to pass or fail our migration barriers in conducting compounds. The mean error of r²SCAN was 1.56 eV for 3 loosely measured activation energies of guests in films of TiN (205% of their size, with all of ours too high). Such measurements disagree widely, and a film may have open gaps between its grains. The perfect crystal's energy, from which a segregation energy counts, is corrected to a cell of 432 sites, by a method's own change there, or else by that of r²SCAN (or RPBE, for RPBE+D4). In MoSi2 and WSi2 a defect's energy can converge slowly with the cell's size. So a weak binding's sign may differ at a lower coverage. "}, {"for": ["(112)[1-10] symmetric tilt boundary"], "about": "r²SCAN forms and saddles in the DFT code, from a learned potential's search, with the other methods as single points on those structures, scaled to their own lattices. They're at 0 K, with one defect in a small periodic cell. Each migration barrier counts from the lowest state in its own cell, so a boundary that binds the mover can have a higher one than the crystal and still carry more. A migration barrier leaves out the cost of forming the defect. Antisites weren't sought beside a guest, while one of the host's own defects stands for any small group that was found with that atom less or more. Too few measurements could be compared to pass or fail our migration barriers in conducting compounds. The mean error of r²SCAN was 1.56 eV for 3 loosely measured activation energies of guests in films of TiN (205% of their size, with all of ours too high). Such measurements disagree widely, and a film may have open gaps between its grains. In MoSi2 and WSi2 a defect's energy can converge slowly with the cell's size. So a weak binding's sign may differ at a lower coverage. For Si sites at this twin the two cells' errors mostly cancel, so the perfect crystal's usual cell is kept. "}], "members": [{"member": "(211) twin boundary", "r²SCAN": -2.9, "PBEsol": -2.84, "RPBE": -2.61}, {"member": "(112)[1-10] symmetric tilt boundary", "r²SCAN": -3.36, "PBEsol": -3.49, "RPBE": -3.16}, {"member": "(114)[1-10] symmetric tilt boundary", "note": "For Zr in place of Si, with one Si vacancy, at the boundary: its highest hop along [1-10] moves 5 atoms at once, by 10.8 Å in all, in a cell only 9.1 Å wide, so its barrier may depend on that width.", "r²SCAN": -4.49, "PBEsol": -4.46, "RPBE": -4.07}], "agreement": {"margin": 0.05, "all methods": {"on_each_member's_sign": {"agree": 3, "disagree": 0}, "on_each_pair's_order": {"agree": 3, "disagree": 0}}, "PBEsol against r²SCAN": {"on_each_member's_sign": {"agree": 3, "disagree": 0}, "on_each_pair's_order": {"agree": 3, "disagree": 0}, "mean_difference": -0.0133, "mean_absolute_difference_as_percent_of_the_mean_size": 2.0, "mean_absolute_difference_in_changes_between_members_as_percent_of_their_mean_size": 11.9}, "RPBE against r²SCAN": {"on_each_member's_sign": {"agree": 3, "disagree": 0}, "on_each_pair's_order": {"agree": 3, "disagree": 0}, "mean_difference": 0.303, "mean_absolute_difference_as_percent_of_the_mean_size": 8.5, "mean_absolute_difference_in_changes_between_members_as_percent_of_their_mean_size": 13.8}}}, {"quantity": "migration barrier in the easiest direction less the perfect crystal's, in eV", "methods_and_checks": ["r²SCAN forms and saddles in the DFT code, from a learned potential's search, with the other methods as single points on those structures, scaled to their own lattices. They're at 0 K, with one defect in a small periodic cell. Each migration barrier counts from the lowest state in its own cell, so a boundary that binds the mover can have a higher one than the crystal and still carry more. A migration barrier leaves out the cost of forming the defect. Antisites weren't sought beside a guest, while one of the host's own defects stands for any small group that was found with that atom less or more. Too few measurements could be compared to pass or fail our migration barriers in conducting compounds. The mean error of r²SCAN was 1.56 eV for 3 loosely measured activation energies of guests in films of TiN (205% of their size, with all of ours too high). Such measurements disagree widely, and a film may have open gaps between its grains."], "members": [{"member": "(211) twin boundary", "r²SCAN": 2.3, "PBEsol": 2.18, "RPBE": 2.12}, {"member": "(112)[1-10] symmetric tilt boundary", "r²SCAN": 1.33, "PBEsol": 1.43, "RPBE": 1.24}, {"member": "(114)[1-10] symmetric tilt boundary", "note": "For Zr in place of Si, with one Si vacancy, at the boundary: its highest hop along [1-10] moves 5 atoms at once, by 10.8 Å in all, in a cell only 9.1 Å wide, so its barrier may depend on that width.", "r²SCAN": 2.36, "PBEsol": 2.23, "RPBE": 2.07}], "agreement": {"margin": 0.05, "all methods": {"on_each_member's_sign": {"agree": 3, "disagree": 0}, "on_each_pair's_order": {"agree": 2, "disagree": 0, "too_close_to_tell": 1}}, "PBEsol against r²SCAN": {"on_each_member's_sign": {"agree": 3, "disagree": 0}, "on_each_pair's_order": {"agree": 2, "disagree": 0, "too_close_to_tell": 1}, "mean_difference": -0.05, "mean_absolute_difference_as_percent_of_the_mean_size": 5.8, "mean_absolute_difference_in_changes_between_members_as_percent_of_their_mean_size": 22.3}, "RPBE against r²SCAN": {"on_each_member's_sign": {"agree": 3, "disagree": 0}, "on_each_pair's_order": {"agree": 2, "disagree": 0, "too_close_to_tell": 1}, "mean_difference": -0.187, "mean_absolute_difference_as_percent_of_the_mean_size": 9.3, "mean_absolute_difference_in_changes_between_members_as_percent_of_their_mean_size": 19.4}}}, {"quantity": "activation energy of that mover's dilute flux in the easiest direction less the perfect crystal's, in eV (with the segregation energy counted)", "methods_and_checks": [{"for": ["(112)[1-10] symmetric tilt boundary"], "about": "r²SCAN forms and saddles in the DFT code, from a learned potential's search, with the other methods as single points on those structures, scaled to their own lattices. They're at 0 K, with one defect in a small periodic cell. Each migration barrier counts from the lowest state in its own cell, so a boundary that binds the mover can have a higher one than the crystal and still carry more. A migration barrier leaves out the cost of forming the defect. Antisites weren't sought beside a guest, while one of the host's own defects stands for any small group that was found with that atom less or more. Too few measurements could be compared to pass or fail our migration barriers in conducting compounds. The mean error of r²SCAN was 1.56 eV for 3 loosely measured activation energies of guests in films of TiN (205% of their size, with all of ours too high). Such measurements disagree widely, and a film may have open gaps between its grains. In MoSi2 and WSi2 a defect's energy can converge slowly with the cell's size. So a weak binding's sign may differ at a lower coverage. For Si sites at this twin the two cells' errors mostly cancel, so the perfect crystal's usual cell is kept. "}, {"for": ["(114)[1-10] symmetric tilt boundary"], "about": "r²SCAN forms and saddles in the DFT code, from a learned potential's search, with the other methods as single points on those structures, scaled to their own lattices. They're at 0 K, with one defect in a small periodic cell. Each migration barrier counts from the lowest state in its own cell, so a boundary that binds the mover can have a higher one than the crystal and still carry more. A migration barrier leaves out the cost of forming the defect. Antisites weren't sought beside a guest, while one of the host's own defects stands for any small group that was found with that atom less or more. Too few measurements could be compared to pass or fail our migration barriers in conducting compounds. The mean error of r²SCAN was 1.56 eV for 3 loosely measured activation energies of guests in films of TiN (205% of their size, with all of ours too high). Such measurements disagree widely, and a film may have open gaps between its grains. The perfect crystal's energy, from which a segregation energy counts, is corrected to a cell of 432 sites, by a method's own change there, or else by that of r²SCAN (or RPBE, for RPBE+D4). In MoSi2 and WSi2 a defect's energy can converge slowly with the cell's size. So a weak binding's sign may differ at a lower coverage. "}], "members": [{"member": "(112)[1-10] symmetric tilt boundary", "r²SCAN": -2.03, "PBEsol": -2.06, "RPBE": -1.92}, {"member": "(114)[1-10] symmetric tilt boundary", "note": "For Zr in place of Si, with one Si vacancy, at the boundary: its highest hop along [1-10] moves 5 atoms at once, by 10.8 Å in all, in a cell only 9.1 Å wide, so its barrier may depend on that width.", "r²SCAN": -2.12, "PBEsol": -2.23, "RPBE": -2.0}], "agreement": {"margin": 0.05, "all methods": {"on_each_member's_sign": {"agree": 2, "disagree": 0}, "on_each_pair's_order": {"agree": 1, "disagree": 0}}, "PBEsol against r²SCAN": {"on_each_member's_sign": {"agree": 2, "disagree": 0}, "on_each_pair's_order": {"agree": 1, "disagree": 0}, "mean_difference": -0.07, "mean_absolute_difference_as_percent_of_the_mean_size": 3.4, "mean_absolute_difference_in_changes_between_members_as_percent_of_their_mean_size": 88.9}, "RPBE against r²SCAN": {"on_each_member's_sign": {"agree": 2, "disagree": 0}, "on_each_pair's_order": {"agree": 1, "disagree": 0}, "mean_difference": 0.115, "mean_absolute_difference_as_percent_of_the_mean_size": 5.5, "mean_absolute_difference_in_changes_between_members_as_percent_of_their_mean_size": 11.1}}}]}